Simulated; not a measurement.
{"series": "The (10-11) films of VSi2 (C40) with both faces ending in Si that, as cut, lies 0.60 Å above the next layer, of Si", "what_changes": "the thickness", "about": "These values are gathered from the members' own records, and the series may have further members that aren't given here. A pair of members is compared in the methods that have both. The methods disagree on it if two put it in opposite orders, each by more than any stated margin, and it's otherwise too close to tell if one is within that margin. Signs are counted likewise. A percentage is null where the mean size is within the margin. Agreement between methods doesn't show that they're right.", "quantities": [{"quantity": "the ballistic conductance per area along [1-210], in 1/(fΩ m²)", "methods_and_checks": ["Plane-wave DFT in VASP, for perfect, free-standing cuts through the crystal, relaxed in r²SCAN in their shortest repeat, and scaled to each other method's lattice. Sizes are nominal. The ballistic conductance counts the open channels at 300 K, and isn't a resistivity. It hasn't been checked against measurements."], "members": [{"member": "0.41 nm, of V3Si8", "note": "It has moments in r²SCAN, unlike the bulk in these runs. r²SCAN tends to overestimate a metal's moments, so they may be too large or spurious. In PBEsol the conductance changes by over half within 0.1 eV of the chemical potential, so a small error in the levels would move it much.", "r²SCAN": 0.438, "PBEsol": 0.355, "RPBE": 0.399}, {"member": "0.74 nm, of V6Si14", "note": "It has moments in r²SCAN, unlike the bulk in these runs. r²SCAN tends to overestimate a metal's moments, so they may be too large or spurious. The methods differ by over half on the largest moment, which is part of their spread.", "r²SCAN": 0.222, "PBEsol": 0.287, "RPBE": 0.28}, {"member": "1.07 nm, of V9Si20", "note": "It has moments in r²SCAN, unlike the bulk in these runs. r²SCAN tends to overestimate a metal's moments, so they may be too large or spurious. The methods differ by over half on the largest moment, which is part of their spread.", "r²SCAN": 0.227, "PBEsol": 0.268, "RPBE": 0.255}], "agreement": {"margin": 0.01, "all methods": {"on_each_member's_sign": {"agree": 3, "disagree": 0}, "on_each_pair's_order": {"agree": 2, "disagree": 0, "too_close_to_tell": 1}}, "PBEsol against r²SCAN": {"on_each_member's_sign": {"agree": 3, "disagree": 0}, "on_each_pair's_order": {"agree": 2, "disagree": 0, "too_close_to_tell": 1}, "mean_difference": 0.00767, "mean_absolute_difference_as_percent_of_the_mean_size": 21.3, "mean_absolute_difference_in_changes_between_members_as_percent_of_their_mean_size": 68.5}, "RPBE against r²SCAN": {"on_each_member's_sign": {"agree": 3, "disagree": 0}, "on_each_pair's_order": {"agree": 2, "disagree": 0, "too_close_to_tell": 1}, "mean_difference": 0.0157, "mean_absolute_difference_as_percent_of_the_mean_size": 14.1, "mean_absolute_difference_in_changes_between_members_as_percent_of_their_mean_size": 44.9}}}, {"quantity": "the ballistic conductance per area along [11-2-3], in 1/(fΩ m²)", "methods_and_checks": ["Plane-wave DFT in VASP, for perfect, free-standing cuts through the crystal, relaxed in r²SCAN in their shortest repeat, and scaled to each other method's lattice. Sizes are nominal. The ballistic conductance counts the open channels at 300 K, and isn't a resistivity. It hasn't been checked against measurements."], "members": [{"member": "0.41 nm, of V3Si8", "note": "It has moments in r²SCAN, unlike the bulk in these runs. r²SCAN tends to overestimate a metal's moments, so they may be too large or spurious. In PBEsol the conductance changes by over half within 0.1 eV of the chemical potential, so a small error in the levels would move it much.", "r²SCAN": 0.262, "PBEsol": 0.206, "RPBE": 0.219}, {"member": "0.74 nm, of V6Si14", "note": "It has moments in r²SCAN, unlike the bulk in these runs. r²SCAN tends to overestimate a metal's moments, so they may be too large or spurious. The methods differ by over half on the largest moment, which is part of their spread.", "r²SCAN": 0.21, "PBEsol": 0.289, "RPBE": 0.268}, {"member": "1.07 nm, of V9Si20", "note": "It has moments in r²SCAN, unlike the bulk in these runs. r²SCAN tends to overestimate a metal's moments, so they may be too large or spurious. The methods differ by over half on the largest moment, which is part of their spread.", "r²SCAN": 0.237, "PBEsol": 0.278, "RPBE": 0.275}], "agreement": {"margin": 0.01, "all methods": {"on_each_member's_sign": {"agree": 3, "disagree": 0}, "on_each_pair's_order": {"agree": 0, "disagree": 3}}, "PBEsol against r²SCAN": {"on_each_member's_sign": {"agree": 3, "disagree": 0}, "on_each_pair's_order": {"agree": 0, "disagree": 3}, "mean_difference": 0.0213, "mean_absolute_difference_as_percent_of_the_mean_size": 24.8, "mean_absolute_difference_in_changes_between_members_as_percent_of_their_mean_size": 259.6}, "RPBE against r²SCAN": {"on_each_member's_sign": {"agree": 3, "disagree": 0}, "on_each_pair's_order": {"agree": 0, "disagree": 2, "too_close_to_tell": 1}, "mean_difference": 0.0177, "mean_absolute_difference_as_percent_of_the_mean_size": 19.6, "mean_absolute_difference_in_changes_between_members_as_percent_of_their_mean_size": 194.2}}}, {"quantity": "the excess energy over the bulk and any surplus element, for the nominal surface, as a mean of both faces, in J/m²", "methods_and_checks": ["Plane-wave DFT in VASP, for perfect, free-standing cuts through the crystal, relaxed in r²SCAN in their shortest repeat, and scaled to each other method's lattice. Sizes are nominal. The ballistic conductance counts the open channels at 300 K, and isn't a resistivity. It hasn't been checked against measurements."], "members": [{"member": "0.41 nm, of V3Si8", "note": "It has moments in r²SCAN, unlike the bulk in these runs. r²SCAN tends to overestimate a metal's moments, so they may be too large or spurious. In PBEsol the conductance changes by over half within 0.1 eV of the chemical potential, so a small error in the levels would move it much.", "r²SCAN": 2.1, "PBEsol": 2.19, "RPBE": 1.8}, {"member": "0.74 nm, of V6Si14", "note": "It has moments in r²SCAN, unlike the bulk in these runs. r²SCAN tends to overestimate a metal's moments, so they may be too large or spurious. The methods differ by over half on the largest moment, which is part of their spread.", "r²SCAN": 2.21, "PBEsol": 2.27, "RPBE": 1.88}, {"member": "1.07 nm, of V9Si20", "note": "It has moments in r²SCAN, unlike the bulk in these runs. r²SCAN tends to overestimate a metal's moments, so they may be too large or spurious. The methods differ by over half on the largest moment, which is part of their spread.", "r²SCAN": 2.2, "PBEsol": 2.25, "RPBE": 1.87}], "agreement": {"margin": 0.03, "all methods": {"on_each_member's_sign": {"agree": 3, "disagree": 0}, "on_each_pair's_order": {"agree": 2, "disagree": 0, "too_close_to_tell": 1}}, "PBEsol against r²SCAN": {"on_each_member's_sign": {"agree": 3, "disagree": 0}, "on_each_pair's_order": {"agree": 2, "disagree": 0, "too_close_to_tell": 1}, "mean_difference": 0.0667, "mean_absolute_difference_as_percent_of_the_mean_size": 3.1, "mean_absolute_difference_in_changes_between_members_as_percent_of_their_mean_size": 36.4}, "RPBE against r²SCAN": {"on_each_member's_sign": {"agree": 3, "disagree": 0}, "on_each_pair's_order": {"agree": 2, "disagree": 0, "too_close_to_tell": 1}, "mean_difference": -0.32, "mean_absolute_difference_as_percent_of_the_mean_size": 14.7, "mean_absolute_difference_in_changes_between_members_as_percent_of_their_mean_size": 27.3}}}]}